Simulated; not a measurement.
{"formula": "Fr2NiH4", "space_group": "P4_2/mnm", "property": "orbital make-up of the electronic states", "method": {"name": "r²SCAN, with Löwdin's projections of the states", "program": "our DFT code", "known_error": "In our tests on 61 crystals, our DFT code and VASP agreed within 0.05 eV on a centre and 1 point on a share nine times in ten, but another choice of orbitals often changes a share by 10 to 60% of itself, and typically moves a centre by 0.1 eV, or by 0.3 for an early metal's d and 0.7 for a metal's p."}, "notes": ["Our DFT code projects the states on free atoms' orbitals, made orthogonal by Löwdin's method, and our own script averages over energy, so counts and shares are approximate.", "A shell's centre is the mean energy of the middle 80% of its filled states, over all its element's atoms, and its marks are the means around their 10% and 90% points. Its count includes its share of the bonds, so a formally empty shell has one too.", "Energies are from the valence-band top, and states are counted down to −12 eV. A shell may have gaps between its marks, so its centre is a mean and needn't be a level. Weight in a distant band can pull a mark far out, and the centre too.", "The shares of the highest filled and the lowest empty state are means over any states that are degenerate with them. Those within 0.3 eV can differ, since a flatter band nearby can outweigh that state.", "The values leave out spin–orbit coupling.", "The remaining notes are on the crystal's structure and ground state.", "Nearly all the compounds of Fr from which the hull is built are copies of like elements' compounds, so a missing competing phase is likelier than usual.", "The gap in r²SCAN is typically 20 to 30% too narrow, by our tests."], "caution": "Some of these results are doubtful; see the notes after them.", "values": {"filled_shells": {"Ni 3d": {"electrons_per_atom": 8.9, "centre_eV": -0.69, "lower_mark_eV": -3.0, "upper_mark_eV": -0.1}, "H 1s": {"electrons_per_atom": 1.4, "centre_eV": -2.91, "lower_mark_eV": -5.7, "upper_mark_eV": -2.0}}, "shares_within_0.3_eV_of_the_valence_band_top_percent": {"Ni 3d": 87, "the rest": 12}, "shares_within_0.3_eV_of_the_conduction_band_bottom_percent": {"H 1s": 17, "Ni 3d": 11, "the rest": 72}, "shares_of_the_highest_filled_state_percent": {"Ni 3d": 86, "H 1s": 1, "the rest": 13}, "shares_of_the_lowest_empty_state_percent": {"H 1s": 33, "Ni 3d": 26, "the rest": 41}}, "structure": {"cell": {"a": 6.18, "c": 8.833}, "sites": [["Fr", "4d", 0, 0.5, 0.25], ["Ni", "2a", 0, 0, 0], ["H", "4e", 0, 0, 0.1726], ["H", "4f", 0.1747, 0.1747, 0]], "relaxed_in": "r²SCAN", "starting_structure": "a guess, made by putting other elements into another crystal's structure, with its cell estimated from like compounds, by learned potentials and a fit to DFT's volumes"}, "ground_state": {"method": "r²SCAN", "program": "our DFT code", "energy_above_hull_meV_per_atom": 0, "magnetic_order": "none"}, "notes_on_the_results": {"notes": ["The rest of the states lies in shells that aren't named, such as most elements' outer s, or in no orbital, as between the atoms. At the conduction-band bottom it is so large that the named shells are a poor description. Most metals' empty p shells aren't projected on, so their neighbours' counts and shares take in part of that weight."]}, "run_times": {"this_property": ["Our DFT code, r²SCAN single point with density of states (14 atoms, 48 k-points, 567-point k-mesh for the density of states): 23 s on 16 vCPUs (Intel Xeon)."]}}